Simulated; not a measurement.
{"reaction": "Ru(C2H5)Cp(CO)2 + HCOOH → Ru(C2H5)(HCOO)(CO)2 + CpH", "what": "Protolysis in the gas: the HCOO of HCOOH takes the place of Cp on Ru, and that leaves with its H.", "abbreviations": {"CpH": "cyclopentadiene, C5H6", "Cp": "cyclopentadienyl, C5H5", "HCOO": "formate"}, "about": "One reaction of two uncharged molecules in the gas. The first is a precursor for atomic layer or chemical vapour deposition, a fragment of one or the product of its earlier exchanges, and the other a co-reactant, etchant, by-product or radical that it may meet. Such reactions run where doses overlap, and are only analogues of those on a surface. The reaction was listed by rule, so the same pair may react faster in another way, and its molecules may never have been made. Each is taken as a monomer, though some, such as BH3 and many of Al's, dimerise. Formulas show which atoms are joined, and no multiple bonds.", "method": {"program": "PySCF 2.15.1, in Gaussian basis sets with density fitting. Elements beyond Kr have scalar-relativistic core potentials, and lighter ones no relativity.", "search": "The learned potential OrbMol-v2 searched each molecule's shapes, conformers and spins. It sought the path from random guesses with the bonds half made, and by drawing the free molecules together, and followed each saddle down on both sides. Isomers of one complex are taken to interconvert freely.", "structures": "The lowest few forms of each molecule and the lowest path's saddles were relaxed in ωB97X-D3(BJ), in def2-TZVP with def2-SVP on C and H. So were that path's intermediates, and the reactants' complex and the deepest one where the potential binds them by over 34 kJ/mol, in one whole spin. That functional also gave the harmonic vibrations (by finite differences), the dipoles, the Mayer bond orders and the Hirshfeld charges, whose free atoms are spherical, spin-restricted Hartree–Fock ones. A structure that is marked as repeated is ωB97X-V's instead, as are its vibrations.", "energies": "Single points on those structures in def2-TZVPD, with no counterpoise correction. ωB97M-V is the main method, and each molecule has the spin that is lowest in it. Open shells are unrestricted, and so is a singlet saddle, pair's complex or molecule with a partly filled d shell, where ωB97X-D3(BJ) finds that lower. Those states were tested for stability only in that functional, from which the others start. The d⁰ molecules of Cr, Ru and Os were tested too, unless a doubt says otherwise, but are taken as open shells only where all four functionals prefer that by 8 kJ/mol or more, since exact exchange favours it. Other singlet molecules are restricted and untested. r²SCAN has no exact exchange, and usually puts barriers too low. Spin–orbit coupling is left out, but for the levels of free O, OH and halogen atoms, which are from separate first-order PBE0 runs in our DFT code.", "thermal_terms": "Ideal gases at 1 bar, of rigid rotors with unscaled harmonic vibrations, each in one conformer. The entropy of modes under about 100 cm⁻¹ is damped by Grimme's formula. All the methods share these terms.", "rates": "Transition-state theory from the free reactants over each saddle, with Eckart's tunnelling. That is in series with their meeting, as hard spheres 5 Å across, and with the products' parting, by detailed balance with such a meeting (or for a single product, with its falling apart at kT/h). They're forward rates, in the limit of high pressure, with any complex in a steady state. An error of 10 kJ/mol changes one eightfold at 300 °C. The shared entropies' error can be tenfold too, and isn't in the spread."}, "known_errors": ["Against measurements on small molecules, ωB97M-V missed three of our five marks. Its reaction enthalpies are off by 7 kJ/mol on average (8%) in 27 cases with no transition metal, which passed, and by 20 (24%) in 14 with one, which missed. Its 16 rates of abstraction are off threefold on average, which passed. Its 12 other rates are off twentyfold, and their changes between like cases by 106%, which missed. The worst are its only two of transition metals: Ti(NMe2)4 with NH3 is ten million times too slow, for no known reason, and Fe(CO)4 with H2, which changes spin, 20,000 times too fast. Its 20 activation energies are off by 7 kJ/mol (42%), which missed. In that order CCSD(T), which lacks that Ti case, is off by 6%, 16%, elevenfold, eightfold and 21%. Four more cases have no calculated rate. Nearly all the rates are of silanes and germanes, and none is of Mo, W, Ru, Rh or Ir, nor of an exchange between centres, a silylation, an addition to an oxo or a transfer of O.", "In 47 random cases with a rate, most of them small, a separate search from other random starts gave one over ten times higher in 1 (2%), by 300,000 times, and over ten times lower in 2.", "DFT refines only the potential's lowest saddle for a stage, unless that fails. "], "molecules": {"Ru(C2H5)Cp(CO)2": {"spin": "singlet", "reacting_bonds": ["Ru–C 2.25 Å, order 0.38; summed over that group's 5 donor atoms, 1.82"], "charges_e": ["Ru +0.33"], "dipole_D": 2.94, "symmetry_number": 1}, "HCOOH": {"spin": "singlet", "reacting_bonds": ["H–O 0.97 Å, order 0.95"], "dipole_D": 1.52, "symmetry_number": 1}, "Ru(C2H5)(HCOO)(CO)2": {"spin": "singlet", "reacting_bonds": ["Ru–O 2.15 Å, order 0.38; summed over that group's 2 donor atoms, 0.76"], "charges_e": ["Ru +0.43"], "dipole_D": 0.4, "symmetry_number": 1}, "CpH": {"spin": "singlet", "reacting_bonds": ["H–C 1.11 Å, order 0.92"], "dipole_D": 0.49, "symmetry_number": 2}}, "reaction_enthalpy_at_298_K_kJ_mol": {"ωB97M-V": 93.8, "PW6B95-D3(BJ)": 88.3, "PBE0-D3(BJ)": 89.7, "r²SCAN-D4": 71.0, "range": "22.8 kJ/mol, 27% of their mean size", "signs": "agree"}, "of_which_zero_point_kJ_mol": -3.2, "reaction_entropy_at_298_K_J_mol_K": 4.8, "ωB97M-V_reaction_free_energy_at_1_bar_kJ_mol": {"100 °C": 91.9, "200 °C": 91.2, "300 °C": 90.5, "400 °C": 89.8}, "paths": [{"whole_spin": "singlet", "tries": 288, "path": "The lowest found. A lower one may exist.", "stages": [{"repeated": "So it was repeated in ωB97X-V, which gave any structure and vibrations here. ", "saddle_between": "the reactants' complex and the products' complex, by descents on the potential, whose saddle is like this one", "imaginary_mode_cm-1": "1379i", "enthalpy_over_the_free_reactants_at_298_K_kJ_mol": {"ωB97M-V": 139.6, "PW6B95-D3(BJ)": 131.6, "PBE0-D3(BJ)": 117.1, "r²SCAN-D4": 94.9, "range": "44.7 kJ/mol, 37% of their mean size", "signs": "agree"}, "of_which_zero_point_kJ_mol": -12.7, "entropy_at_298_K_J_mol_K": -175.2, "parting": ["Ru–C 2.41 Å, order 0.33; summed over that group's 5 donor atoms, 0.72", "H–O 1.26 Å, order 0.42"], "forming": ["Ru–O 2.16 Å, order 0.34; summed over that group's 2 donor atoms, 0.37", "H–C 1.40 Å, order 0.47"], "charge_on_the_first_reactants_atoms_e": 0.1, "structure_Å": "Ru 0.00 0.00 0.00; C 1.96 0.13 0.70; H 2.43 1.11 0.47; H 1.89 0.08 1.80; C 2.83 -1.00 0.18; H 2.41 -1.99 0.42; H 2.95 -0.96 -0.92; H 3.84 -0.94 0.63; C -0.42 -2.81 1.53; H 0.42 -3.47 1.78; C -0.53 -1.43 1.93; H 0.08 -0.94 2.69; C -1.73 -0.93 1.39; H -2.25 -0.02 1.72; C -2.33 -1.96 0.56; H -3.41 -1.99 0.38; C -1.51 -3.14 0.77; H -1.68 -4.11 0.28; C 0.60 0.99 -1.46; O 0.98 1.61 -2.35; C -0.33 1.56 0.94; O -0.52 2.53 1.52; O 0.39 -1.72 -1.24; C -0.46 -2.13 -2.07; H -0.08 -2.72 -2.93; O -1.71 -1.94 -2.01; H -2.00 -1.79 -0.79"}], "lowest_complexes_found": [{"what": "the reactants' complex", "enthalpy_over_the_free_reactants_at_298_K_kJ_mol": {"ωB97M-V": -24.1, "PW6B95-D3(BJ)": -21.6, "PBE0-D3(BJ)": -24.3, "r²SCAN-D4": -24.2, "range": "2.7 kJ/mol, 11% of their mean size", "signs": "agree"}, "entropy_at_298_K_J_mol_K": -152.6, "parting": ["Ru–C 2.24 Å, order 0.40; summed over that group's 5 donor atoms, 1.92", "H–O 0.98 Å, order 0.90"], "forming": ["Ru–O 3.59 Å, order 0.00", "H–C 2.86 Å, order 0.02"], "charge_on_the_first_reactants_atoms_e": 0.05}]}], "rates": {"°C": [100, 200, 300, 400], "log10_rate_constant_cm3_per_molecule_and_s": {"ωB97M-V": [-34.6, -30.5, -27.8, -25.9], "PW6B95-D3(BJ)": [-33.5, -29.7, -27.1, -25.3], "PBE0-D3(BJ)": [-31.5, -28.1, -25.8, -24.1], "r²SCAN-D4": [-28.4, -25.6, -23.8, -22.4], "range": [6.2, 4.9, 4.0, 3.5]}, "ωB97M-V_log10_chance_per_collision": [-25.1, -21.1, -18.5, -16.6], "ωB97M-V_limited_at_300_°C_by": "a saddle", "ωB97M-V_tunnelling_factor_at_the_highest_saddle": [4.0, 2.2, 1.7, 1.5]}, "run_times": ["search over shapes, conformers and spins, with the learned potential OrbMol-v2, 4 runs (5 to 22 atoms): 20 to 219 s each on 4 vCPUs (AMD EPYC).", "ωB97X-D3(BJ) relaxations and vibrations, and single points in four functionals, in PySCF, 2 runs (16 to 22 atoms): 1,416 to 4,046 s each on 8 vCPUs (AMD EPYC).", "ωB97X-D3(BJ) relaxations and vibrations, and single points in four functionals, in PySCF, 2 runs (5 to 11 atoms): 63 to 154 s each on 4 vCPUs (AMD EPYC).", "search for a reaction's path, with the learned potential OrbMol-v2, 3 runs (27 atoms): 1,220 to 1,662 s each on 16 vCPUs (AMD EPYC, Intel Xeon).", "ωB97X-D3(BJ) saddle search and vibrations, and single points in four functionals, in PySCF (27 atoms): 3,806 s on 16 vCPUs (AMD EPYC).", "ωB97X-V saddle search and vibrations, and single points in four functionals, in PySCF (27 atoms): 4,438 s on 32 vCPUs (AMD EPYC).", "ωB97X-D3(BJ) relaxation of a complex, its vibrations, and single points in four functionals, in PySCF (27 atoms): 3,428 s on 16 vCPUs (AMD EPYC)."]}